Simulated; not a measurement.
{"formula": "Sr3P2S8", "space_group": "R-3c", "property": "orbital make-up of the electronic states", "method": {"name": "r²SCAN+rVV10, with Löwdin's projections of the states", "program": "our DFT code", "known_error": "In our tests on 61 crystals, our DFT code and VASP agreed within 0.05 eV on a centre and 1 point on a share nine times in ten, but another choice of orbitals often changes a share by 10 to 60% of itself, and typically moves a centre by 0.1 eV, or by 0.3 for an early metal's d and 0.7 for a metal's p."}, "notes": ["Our DFT code projects the states on free atoms' orbitals, made orthogonal by Löwdin's method, and our own script averages over energy, so counts and shares are approximate.", "A shell's centre is the mean energy of the middle 80% of its filled states, over all its element's atoms, and its marks are the means around their 10% and 90% points. Its count includes its share of the bonds, so a formally empty shell has one too.", "Energies are from the valence-band top, and states are counted down to −17 eV. A shell may have gaps between its marks, so its centre is a mean and needn't be a level. Weight in a distant band can pull a mark far out, and the centre too.", "The shares of the highest filled and the lowest empty state are means over any states that are degenerate with them. Those within 0.3 eV can differ, since a flatter band nearby can outweigh that state.", "The rest of the states lies in shells that aren't named, such as most elements' outer s, or in no orbital, as between the atoms. Most metals' empty p shells aren't projected on, so their neighbours' counts and shares take in part of that weight.", "The empty d shell of Sr is projected on for the shares, and not for the counts.", "The d shell of Sr is wide enough to take in part of the neighbours' states, so its weight in the filled states can be too high.", "The remaining notes are on the crystal's structure and ground state.", "The gap in r²SCAN+rVV10 is typically 20 to 30% too narrow, by our tests."], "structure": {"cell": {"a": 9.213, "c": 27.458}, "sites": [["Sr", "18e", 0.3184, 0, 0.25], ["P", "12c", 0, 0, 0.1588], ["S", "12c", 0, 0, 0.0833], ["S", "36f", 0.0357, 0.2253, 0.683]], "relaxed_in": "r²SCAN+rVV10", "starting_structure": "a guess, made by putting other elements into another crystal's structure, and relaxing or resizing it with learned potentials"}, "values": {"filled_shells": {"P 3p": {"electrons_per_atom": 2.8, "centre_eV": null, "lower_mark_eV": null, "upper_mark_eV": -4.3}, "S 3p": {"electrons_per_atom": 4.9, "centre_eV": -1.9, "lower_mark_eV": -5.1, "upper_mark_eV": -0.3}}, "shares_within_0.3_eV_of_the_valence_band_top_percent": {"S 3p": 92, "Sr 4d": 5, "the rest": 2}, "shares_within_0.3_eV_of_the_conduction_band_bottom_percent": {"S 3p": 35, "Sr 4d": 27, "P 3p": 3, "the rest": 36}, "shares_of_the_highest_filled_state_percent": {"S 3p": 92, "Sr 4d": 6, "the rest": 2}, "shares_of_the_lowest_empty_state_percent": {"S 3p": 33, "Sr 4d": 30, "P 3p": 2, "the rest": 35}}, "ground_state": {"method": "r²SCAN+rVV10", "program": "our DFT code", "energy_above_hull_meV_per_atom": 0, "magnetic_order": "none"}, "notes_on_the_results": {"notes": ["Part of P 3p lies far down, among the s bands, which pull its lower mark down to −12.3 eV, and can pull its centre too, which comes out at −7.36 eV, so neither is given as a value.", "The remaining notes are on the crystal's structure and ground state.", "An estimate puts this formula's other structure higher. It rests on a stored DFT result in our DFT code's r²SCAN, shifted by a fit to the scale of our DFT code's r²SCAN+rVV10. Only the shift depends on a structure that a learned potential relaxed."]}, "run_times": {"this_property": ["Our DFT code, r²SCAN+rVV10 single point with density of states, 2 runs (26 atoms, 4×4×4 k-mesh, 8×8×8 k-mesh for the density of states): 45 to 55 s each on 16 vCPUs (AMD EPYC).", "Of these, the runs added for the analysis of the shells (methods run: r²SCAN+rVV10) used 12 vCPU-minutes.", "Of these, the runs added for the analysis of the band edges (methods run: r²SCAN+rVV10) used 15 vCPU-minutes.", "A calculation may also rest on runs that weren't added for it."]}}